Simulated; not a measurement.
{"material": "Fm-3m Ir(111) on P6₃/mmc GaS(0001)", "family": "metals on semiconductors and insulators", "design": {"substrate": "GaS", "film": "Ir", "fit": 1}, "method": "One abrupt interface between two stoichiometric slabs in vacuum, at 0 K, with the film strained to the substrate. Indices are on the axes of each space group's standard setting. Each crystal was relaxed beforehand in r²SCAN+rVV10 in VASP. The learned potential PET-MAD ranked its faces and endings, and with D3 chose the arrangement, and but for magnetic metals and some other magnets set the film's thinning and inner displacements and each slab's far face, which DFT holds as they are. r²SCAN+rVV10 in our DFT code (PAW, 480 eV, dipole correction) relaxed up to 6 Å on each side of the interface, and the same atoms of each slab alone, for up to three pairs of endings. The values are those of the pair with the highest work of separation less the cost of its two cuts, which is the potential's less what the bare slabs gain in DFT. Band edges are those of the unstrained bulk crystals in HSE06, plus any spin–orbit shift from r²SCAN in VASP, lined up by the atoms' potentials in each slab's middle, and followed to the interface along any field there.", "check_against_measurements": {"summary": "The barriers were compared with published measurements on 249 pairs, whatever face was measured and with a pair's two barriers related by its measured gap, and were 0.45 eV off for electrons and 0.53 for holes (root mean square), with the largest misses on wide gaps. Their differences between two substrates under one metal beat predicting none, though for electrons only narrowly without the gaps of over 5 eV, but those between two metals on one substrate didn't: they were 0.44 eV off against 0.38, though 70% of those measured at 0.2 eV or more had the right sign. The works were compared with those of 62 pairs, mostly from liquid drops on ceramics or glass and then raised by 28% (the median by which the solid metals' calculated surface energies exceed their liquids' measured surface tensions), and were 0.76 J/m² too high on average, most of all on nitrides, SiC and diamond, and their differences were worse than predicting none (1.04 against 0.54 J/m²). The dipole is unchecked. Where two metals' barriers were calculated to differ by 0.65 eV or more, the measured difference was typically a third of that, so a ranking of metals is the calculation's, and may not hold in real contacts. The 25 electron barriers that were calculated at 0.6 eV or less, with 1.5 eV or more for holes, were 0.5 eV too low on average. About a fifth of the library was added after this comparison: most of its magnets, ordered alloys and semimetals, every crystal of over 24 atoms, and those with Pr, Nd or a noble gas. Eleven electron barriers with those metals, seven of them Cr's, were then 0.77 eV off, or 0.43 without Cr on BN, which was 2.2 eV too low. Three more were stopped unfinished.", "properties": {"electron barrier": {"bar": "missed, with an error in a change of substrate of 0.63 eV, against a bar of 0.40 and 1.31 for predicting no change", "least_change_taken_as_resolved": "0.65 eV"}, "hole barrier": {"bar": "missed, with an error in a change of substrate of 0.80 eV, against a bar of 0.40 and 1.71 for predicting no change", "least_change_taken_as_resolved": "0.8 eV"}}, "failed": {"a barrier's change between two metals on one substrate": "an error of 0.44 eV, against a bar of 0.40 and 0.38 for predicting no change", "work of separation": "an error in a change of 1.04 J/m², against a bar of 0.45 and 0.54 for predicting no change"}}, "known_limit": "Against measurements of liquid metals on crystals with a gap, this method's works of separation did worse than predicting no change. They are those of ideal, clean faces, and can be many times the measured ones, above all on diamond, SiC and nitrides.", "warnings": ["Nothing tests how far the two crystals would react in time, or whether this interface could be grown. Other faces, endings or oxygen contents can give very different values."], "substrate": {"formula": "GaS", "space_group": "P6_3/mmc", "lattice_lengths_A": [3.578, 3.578, 15.471], "face": "(0001)", "cells_in_the_ending": 1, "outer_planes_before_relaxing": "S, Ga at 1.1 Å", "on_the_relaxed_bare_face": "each element's outermost atom lies at a depth of 0.0 Å for S and 1.1 Å for Ga", "hse06_gap_eV": 2.28, "r2scan_rvv10_gap_without_spin_orbit_coupling_eV": 1.82, "spin_orbit_coupling_included": true, "bare_ionisation_energy_eV": 6.06, "bare_electron_affinity_eV": 3.79}, "film": {"formula": "Ir", "space_group": "Fm-3m", "lattice_lengths_A": [3.833, 3.833, 3.833], "face": "(111)", "cells_in_the_ending": 1, "outer_planes_before_relaxing": "Ir, Ir at 2.2 Å", "note": "The lattice lengths are the unstrained crystal's, and the bare levels the strained film's.", "bare_work_function_eV": 5.63}, "fit": "7 cells of Ir(111) on 4 of GaS(0001), with [3-1-2] along [11-20], in 44.4 Å² and 90 atoms; the film is strained by −0.2% and −0.2% in the plane and +0.2% along its normal", "values": {"electron_barrier_eV": 0.69, "hole_barrier_eV": 1.59, "work_of_separation_J_per_m2": 0.79, "shortest_distance_across_A": 2.36, "interface_dipole_eV": 1.15}, "standard_errors": {}, "definitions": {"electron_barrier_eV": "The substrate's conduction edge less the Fermi level.", "hole_barrier_eV": "The Fermi level less the substrate's valence edge.", "work_of_separation_J_per_m2": "The energy to part the interface into two relaxed slabs, with the film still strained.", "shortest_distance_across_A": "The shortest distance between an atom of the substrate and one of the film.", "interface_dipole_eV": "How far joining raises the film's levels against the substrate's, from where a common vacuum level puts them."}, "search": ["the learned potential PET-MAD, with D3's dispersion, relaxed 32 placings, and has a work of separation of 0.98 J/m² for this one", "GaS ends, before relaxing and in one cell of its face, in S, Ga at 1.1 Å"], "other_endings": [], "bonding": "shortest distance across 2.36 Å (Ir–S, the film's atom first); contacts within 1.17 times their covalent radii and 0.7 Å of both atoms' shortest: Ir–S 13.5 per nm² at 2.36–2.83 Å", "structure": {"cell_A": [[7.157, 0.0, 0.0], [-3.578, 6.198, 0.0], [0.0, 0.0, 48.0]], "symbols": "S Ga Ga S S Ga Ga S S Ga Ga S S Ga Ga S S Ga Ga S S Ga Ga S S Ga Ga S S Ga Ga S S Ga Ga S S Ga Ga S S Ga Ga S S Ga Ga S Ir Ir Ir Ir Ir Ir Ir Ir Ir Ir Ir Ir Ir Ir Ir Ir Ir Ir Ir Ir Ir Ir Ir Ir Ir Ir Ir Ir Ir Ir Ir Ir Ir Ir Ir Ir Ir Ir Ir Ir Ir Ir", "substrate_atoms": 48, "positions_from_the_learned_potential_A": [[0.0, 2.07, 7.23], [1.79, 1.04, 8.31], [1.79, 1.03, 10.75], [0.0, 2.07, 11.83], [1.79, 1.03, 14.98], [0.0, 2.07, 16.05], [0.0, 2.07, 18.49], [1.79, 1.03, 19.56], [0.0, 2.07, 22.72], [1.78, 1.04, 23.76], [1.77, 1.08, 26.2], [-0.1, 1.98, 27.36], [-1.79, 5.17, 7.23], [-0.0, 4.13, 8.31], [0.0, 4.13, 10.75], [-1.79, 5.16, 11.83], [0.0, 4.13, 14.98], [-1.79, 5.16, 16.05], [-1.79, 5.16, 18.49], [0.0, 4.13, 19.56], [-1.79, 5.16, 22.72], [-0.0, 4.13, 23.83], [0.01, 4.11, 26.36], [-1.79, 5.28, 27.36], [3.58, 2.07, 7.23], [5.37, 1.04, 8.31], [5.37, 1.03, 10.75], [3.58, 2.07, 11.83], [5.37, 1.03, 14.98], [3.58, 2.07, 16.05], [3.58, 2.07, 18.49], [5.37, 1.03, 19.56], [3.58, 2.07, 22.72], [5.37, 1.02, 23.76], [5.33, 0.96, 26.2], [3.59, 2.05, 27.3], [1.79, 5.17, 7.23], [3.58, 4.13, 8.31], [3.58, 4.13, 10.75], [1.79, 5.16, 11.83], [3.58, 4.13, 14.98], [1.79, 5.16, 16.05], [1.79, 5.16, 18.49], [3.58, 4.13, 19.56], [1.79, 5.16, 22.72], [3.59, 4.14, 23.76], [3.66, 4.11, 26.2], [1.91, 5.09, 27.36], [1.54, 3.82, 40.77], [3.07, 3.53, 38.61], [2.56, 5.0, 36.41], [1.54, 3.83, 34.16], [3.07, 3.55, 31.98], [2.52, 5.01, 29.64], [-1.02, 2.93, 40.77], [0.52, 2.64, 38.61], [0.0, 4.12, 36.41], [-1.01, 2.93, 34.16], [0.53, 2.63, 31.99], [0.0, 4.11, 29.87], [1.03, 1.16, 40.77], [2.56, 0.87, 38.61], [2.05, 2.35, 36.41], [1.03, 1.16, 34.16], [2.54, 0.85, 31.98], [2.05, 2.34, 29.84], [3.58, 2.05, 40.77], [5.12, 1.76, 38.61], [4.6, 3.23, 36.41], [3.58, 2.05, 34.17], [5.14, 1.74, 31.97], [4.6, 3.23, 29.84], [5.63, 0.28, 40.77], [3.58, 6.18, 38.61], [-0.51, 1.46, 36.41], [5.63, 0.28, 34.16], [3.58, 6.18, 31.86], [-0.48, 1.49, 29.65], [4.09, 4.71, 40.77], [-1.53, 4.41, 38.61], [-2.04, 5.89, 36.41], [4.09, 4.71, 34.16], [-1.54, 4.4, 31.99], [-2.03, 5.85, 29.65], [-0.51, 5.59, 40.77], [1.03, 5.3, 38.61], [4.09, 0.57, 36.41], [-0.52, 5.59, 34.16], [1.03, 5.31, 31.99], [4.1, 0.57, 29.84]], "relaxed_positions_A": [[0.0, 2.07, 7.23], [1.79, 1.04, 8.31], [1.79, 1.03, 10.75], [0.0, 2.07, 11.83], [1.79, 1.03, 14.98], [0.0, 2.07, 16.05], [0.0, 2.07, 18.49], [1.79, 1.03, 19.56], [0.0, 2.07, 22.72], [1.78, 1.04, 23.77], [1.79, 1.1, 26.2], [-0.09, 1.99, 27.36], [-1.79, 5.17, 7.23], [-0.0, 4.13, 8.31], [0.0, 4.13, 10.75], [-1.79, 5.16, 11.83], [0.0, 4.13, 14.98], [-1.79, 5.16, 16.05], [-1.79, 5.16, 18.49], [0.0, 4.13, 19.56], [-1.79, 5.16, 22.72], [0.0, 4.13, 23.84], [0.0, 4.13, 26.35], [-1.8, 5.28, 27.36], [3.58, 2.07, 7.23], [5.37, 1.04, 8.31], [5.37, 1.03, 10.75], [3.58, 2.07, 11.83], [5.37, 1.03, 14.98], [3.58, 2.07, 16.05], [3.58, 2.07, 18.49], [5.37, 1.03, 19.56], [3.58, 2.07, 22.72], [5.36, 1.02, 23.78], [5.31, 0.99, 26.2], [3.58, 2.07, 27.43], [1.79, 5.17, 7.23], [3.58, 4.13, 8.31], [3.58, 4.13, 10.75], [1.79, 5.16, 11.83], [3.58, 4.13, 14.98], [1.79, 5.16, 16.05], [1.79, 5.16, 18.49], [3.58, 4.13, 19.56], [1.79, 5.16, 22.72], [3.59, 4.13, 23.77], [3.64, 4.1, 26.2], [1.9, 5.11, 27.36], [1.54, 3.82, 40.72], [3.07, 3.53, 38.56], [2.56, 5.0, 36.36], [1.54, 3.84, 34.13], [3.07, 3.55, 31.92], [2.52, 5.01, 29.64], [-1.01, 2.94, 40.72], [0.52, 2.64, 38.56], [0.01, 4.12, 36.36], [-1.01, 2.93, 34.13], [0.54, 2.64, 31.94], [0.01, 4.12, 29.82], [1.03, 1.17, 40.72], [2.56, 0.87, 38.56], [2.05, 2.35, 36.36], [1.03, 1.17, 34.12], [2.55, 0.86, 31.92], [2.06, 2.35, 29.78], [3.59, 2.05, 40.72], [5.12, 1.76, 38.56], [4.61, 3.23, 36.36], [3.58, 2.06, 34.13], [5.14, 1.76, 31.92], [4.61, 3.22, 29.78], [5.63, 0.28, 40.72], [3.59, 6.18, 38.56], [-0.51, 1.46, 36.36], [5.63, 0.28, 34.12], [3.59, 6.18, 31.85], [-0.48, 1.5, 29.64], [4.1, 4.71, 40.72], [-1.53, 4.41, 38.56], [-2.04, 5.89, 36.36], [4.1, 4.71, 34.12], [-1.54, 4.4, 31.94], [-2.02, 5.85, 29.64], [-0.5, 5.59, 40.72], [1.03, 5.3, 38.56], [4.09, 0.58, 36.36], [-0.51, 5.6, 34.13], [1.02, 5.32, 31.94], [4.09, 0.58, 29.78]], "largest_force_eV_per_A": 0.064}, "run_times": ["structure search with the learned potential PET-MAD and D3 (90 atoms): 125 s on 16 vCPUs (AMD EPYC).", "r²SCAN+rVV10 potentials and edges of a bulk crystal in our DFT code (8 atoms): 5 s on 16 vCPUs (AMD EPYC).", "HSE06 band edges of a bulk crystal in our DFT code (8 atoms): 5 s on 16 vCPUs (AMD EPYC).", "r²SCAN+rVV10 relaxation of a slab in our DFT code, 3 runs (42 to 90 atoms): 20 to 715 s each on 16 vCPUs (AMD EPYC, Intel Xeon).", "r²SCAN+rVV10 single point of a slab in our DFT code (90 atoms): 112 s on 60 vCPUs (Intel Xeon).", "r²SCAN+rVV10 single point of a slab in our DFT code, 2 runs (42 to 48 atoms): 49 to 80 s each on 16 vCPUs (AMD EPYC, Intel Xeon)."]}